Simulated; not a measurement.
{"material": "amorphous Si₄₇Sr₄₁Ta₁₂ oxynitride with 18% N", "family": "silicate, aluminate and oxynitride glasses", "design": {"Al": 0, "Mg": 0, "Sr": 41, "La": 0, "Y": 0, "Sc": 0, "Ta": 12, "Ti": 0, "nitrogen": 18}, "nominal_atomic_percent": {"Si": 18.7, "Sr": 16.31, "Ta": 4.77, "O": 49.38, "N": 10.84}, "method": "One small cell of this glass, which a learned potential quenched from the melt. r²SCAN in the DFT code relaxed the atoms without spin, in a cell whose volume the potential had set, and HSE06 was run on the result. A gap lies between a cell's highest filled and lowest empty levels at Γ, so tail and defect states count. The formation energy is from the elements' crystals and O₂ and N₂ molecules, with no correction. The quench is many orders of magnitude faster than any real melt's, and the glass has no hydrogen or pores, so a deposited film may be denser or lighter. This composition may crystallise, unmix or lose nitrogen when it is really melted.", "check_against_measurements": "None of these values has been checked against measurements.", "atoms_in_the_cell": {"N": 8, "O": 39, "Si": 14, "Sr": 13, "Ta": 4}, "shows_crystalline_order": false, "formation_energy_ev_per_atom": -2.806, "r2scan_gap_ev": 3.675, "hse06_gap_ev": 4.517, "relaxation": {"converged": true, "steps": 7, "energy_change_ev": -0.169, "largest_force_left_ev_per_angstrom": 0.053}, "structure_from_the_learned_potential": {"cubic_cell_side_angstrom": 10.551, "positions_angstrom": {"N": [[5.856, 1.645, 6.622], [1.835, 0.031, 10.0], [3.904, 0.609, 8.509], [7.015, 10.474, 4.885], [2.822, 2.865, 2.957], [6.161, 3.317, 4.206], [8.479, 0.582, 7.303], [4.415, 1.062, 4.267]], "O": [[3.766, 5.516, 3.801], [5.129, 8.895, 3.633], [8.026, 8.204, 3.558], [1.661, 5.979, 2.126], [7.629, 7.397, 8.779], [8.242, 5.062, 4.509], [1.528, 0.601, 4.056], [2.556, 4.102, 0.317], [0.554, 8.942, 2.649], [2.66, 7.919, 8.042], [10.478, 4.117, 6.842], [1.647, 2.169, 8.24], [5.325, 0.537, 0.36], [10.094, 0.777, 2.381], [8.187, 9.874, 9.929], [1.504, 10.418, 7.195], [8.327, 2.419, 5.43], [6.925, 6.035, 0.419], [3.93, 8.512, 0.47], [9.162, 7.315, 0.574], [1.87, 5.091, 8.376], [9.306, 2.264, 0.38], [8.707, 3.074, 2.905], [9.694, 10.035, 4.679], [4.664, 9.74, 6.151], [0.273, 6.671, 6.894], [10.159, 8.86, 8.241], [4.711, 5.764, 9.452], [6.213, 9.827, 8.143], [3.969, 3.456, 5.787], [4.898, 5.942, 6.048], [8.981, 5.239, 9.346], [1.646, 8.388, 5.277], [2.171, 5.264, 5.777], [4.824, 5.053, 1.535], [3.13, 0.262, 2.023], [8.14, 8.382, 6.229], [5.893, 3.544, 10.231], [7.523, 0.999, 1.782]], "Si": [[7.828, 3.503, 4.254], [8.211, 9.221, 4.803], [5.611, 5.096, 0.065], [3.726, 5.058, 5.374], [5.304, 10.128, 4.653], [0.225, 10.289, 3.454], [8.266, 6.492, 10.048], [8.901, 1.808, 1.859], [1.079, 5.232, 6.988], [2.922, 1.236, 3.34], [7.461, 1.14, 6.081], [5.1, 0.223, 7.397], [5.117, 2.424, 5.183], [2.195, 0.661, 8.472]], "Sr": [[2.804, 8.063, 3.207], [5.526, 2.39, 1.942], [3.775, 3.467, 8.546], [0.139, 1.756, 6.24], [9.87, 6.663, 2.818], [7.287, 1.593, 9.629], [6.153, 6.285, 3.804], [8.588, 5.784, 6.916], [2.53, 6.609, 10.11], [10.346, 9.548, 0.297], [5.108, 7.555, 7.803], [0.276, 3.624, 9.663], [6.736, 9.271, 1.401]], "Ta": [[1.221, 8.455, 7.048], [8.296, 9.373, 8.105], [2.936, 4.541, 2.119], [3.609, 10.311, 0.183]]}}, "structure_relaxed_by_dft": {"cubic_cell_side_angstrom": 10.551, "positions_angstrom": {"N": [[5.861, 1.647, 6.59], [1.847, 10.505, 9.958], [3.908, 0.594, 8.516], [7.023, 10.472, 4.873], [2.767, 2.87, 2.94], [6.168, 3.342, 4.196], [8.488, 0.59, 7.299], [4.412, 1.094, 4.24]], "O": [[3.74, 5.524, 3.814], [5.114, 8.931, 3.592], [8.005, 8.191, 3.528], [1.637, 5.973, 2.099], [7.623, 7.4, 8.786], [8.264, 5.055, 4.49], [1.527, 0.571, 4.069], [2.627, 4.106, 0.313], [0.571, 8.947, 2.616], [2.679, 7.923, 7.997], [10.495, 4.124, 6.882], [1.653, 2.165, 8.256], [5.328, 0.538, 0.323], [10.064, 0.758, 2.439], [8.177, 9.894, 9.903], [1.525, 10.418, 7.159], [8.343, 2.418, 5.418], [6.926, 6.056, 0.449], [3.926, 8.513, 0.487], [9.15, 7.369, 0.57], [1.886, 5.071, 8.427], [9.335, 2.189, 0.394], [8.676, 3.061, 2.876], [9.706, 9.965, 4.691], [4.639, 9.764, 6.115], [0.306, 6.677, 6.991], [10.146, 8.887, 8.209], [4.717, 5.8, 9.487], [6.226, 9.836, 8.081], [3.958, 3.464, 5.776], [4.908, 5.932, 6.047], [8.984, 5.248, 9.395], [1.625, 8.337, 5.254], [2.176, 5.281, 5.823], [4.823, 5.073, 1.571], [3.116, 0.268, 2.02], [8.124, 8.356, 6.209], [5.909, 3.577, 10.262], [7.5, 0.96, 1.795]], "Si": [[7.842, 3.499, 4.244], [8.197, 9.189, 4.789], [5.609, 5.12, 0.095], [3.714, 5.073, 5.381], [5.302, 10.146, 4.631], [0.224, 10.259, 3.473], [8.259, 6.516, 10.062], [8.882, 1.766, 1.874], [1.096, 5.238, 7.044], [2.897, 1.242, 3.332], [7.473, 1.137, 6.069], [5.085, 0.217, 7.381], [5.117, 2.453, 5.17], [2.188, 0.646, 8.456]], "Sr": [[2.817, 8.045, 3.226], [5.51, 2.355, 1.937], [3.783, 3.476, 8.594], [0.168, 1.772, 6.245], [9.873, 6.681, 2.82], [7.271, 1.596, 9.623], [6.138, 6.214, 3.797], [8.619, 5.792, 6.956], [2.497, 6.648, 10.097], [10.327, 9.663, 0.307], [5.121, 7.565, 7.799], [0.299, 3.603, 9.711], [6.735, 9.237, 1.376]], "Ta": [[1.24, 8.468, 7.018], [8.307, 9.373, 8.106], [2.923, 4.549, 2.103], [3.61, 10.307, 0.18]]}}, "run_times": ["a learned potential's quench at 7 K/ps in LAMMPS, 4 melts to a run, 4 runs (397 to 400 atoms): 3,220 to 4,303 s each on 4 vCPUs (AMD EPYC).", "a learned potential's quench of 6 small cells in LAMMPS (78 atoms): 233 s on 4 vCPUs (AMD EPYC).", "r²SCAN relaxation, 6 runs (76 to 80 atoms): 28 to 88 s each on 16 vCPUs (AMD EPYC).", "r²SCAN single point, 6 runs (76 to 80 atoms): 6 to 11 s each on 16 vCPUs (AMD EPYC).", "HSE06 single point, 6 runs (76 to 80 atoms): 14 to 69 s each on 16 vCPUs (AMD EPYC, Intel Xeon)."]}